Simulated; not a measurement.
{"material": "P6₃/mcm Zr₅Si₃(0001) on P-6m2 InSe(0001)", "family": "metals on semiconductors and insulators", "design": {"substrate": "InSe P-6m2", "film": "Zr5Si3", "fit": 1}, "method": "One abrupt interface between two stoichiometric slabs in vacuum, at 0 K, with the film strained to the substrate. Indices are on the axes of each space group's standard setting. Each crystal was relaxed beforehand in r²SCAN+rVV10 in VASP. The learned potential PET-MAD ranked its faces and endings, and with D3 chose the arrangement, and but for magnetic metals and some other magnets set the film's thinning and inner displacements and each slab's far face, which DFT holds as they are. r²SCAN+rVV10 in our DFT code (PAW, 480 eV, dipole correction) relaxed up to 6 Å on each side of the interface, and the same atoms of each slab alone, for up to three pairs of endings. The values are those of the pair with the highest work of separation less the cost of its two cuts, which is the potential's less what the bare slabs gain in DFT. Band edges are those of the unstrained bulk crystals in HSE06, plus any spin–orbit shift from r²SCAN in VASP, lined up by the atoms' potentials in each slab's middle, and followed to the interface along any field there.", "check_against_measurements": {"summary": "The barriers were compared with published measurements on 249 pairs, whatever face was measured and with a pair's two barriers related by its measured gap, and were 0.45 eV off for electrons and 0.53 for holes (root mean square), with the largest misses on wide gaps. Their differences between two substrates under one metal beat predicting none, though for electrons only narrowly without the gaps of over 5 eV, but those between two metals on one substrate didn't: they were 0.44 eV off against 0.38, though 70% of those measured at 0.2 eV or more had the right sign. The works were compared with those of 62 pairs, mostly from liquid drops on ceramics or glass and then raised by 28% (the median by which the solid metals' calculated surface energies exceed their liquids' measured surface tensions), and were 0.76 J/m² too high on average, most of all on nitrides, SiC and diamond, and their differences were worse than predicting none (1.04 against 0.54 J/m²). The dipole is unchecked. Where two metals' barriers were calculated to differ by 0.65 eV or more, the measured difference was typically a third of that, so a ranking of metals is the calculation's, and may not hold in real contacts. The 25 electron barriers that were calculated at 0.6 eV or less, with 1.5 eV or more for holes, were 0.5 eV too low on average. About a fifth of the library was added after this comparison: most of its magnets, ordered alloys and semimetals, every crystal of over 24 atoms, and those with Pr, Nd or a noble gas. Eleven electron barriers with those metals, seven of them Cr's, were then 0.77 eV off, or 0.43 without Cr on BN, which was 2.2 eV too low. Three more were stopped unfinished.", "properties": {"electron barrier": {"bar": "missed, with an error in a change of substrate of 0.63 eV, against a bar of 0.40 and 1.31 for predicting no change", "least_change_taken_as_resolved": "0.65 eV"}, "hole barrier": {"bar": "missed, with an error in a change of substrate of 0.80 eV, against a bar of 0.40 and 1.71 for predicting no change", "least_change_taken_as_resolved": "0.8 eV"}}, "failed": {"a barrier's change between two metals on one substrate": "an error of 0.44 eV, against a bar of 0.40 and 0.38 for predicting no change", "work of separation": "an error in a change of 1.04 J/m², against a bar of 0.45 and 0.54 for predicting no change"}}, "known_limit": "Against measurements of liquid metals on crystals with a gap, this method's works of separation did worse than predicting no change. They are those of ideal, clean faces, and can be many times the measured ones, above all on diamond, SiC and nitrides.", "warnings": ["Nothing tests how far the two crystals would react in time, or whether this interface could be grown. Other faces, endings or oxygen contents can give very different values."], "caution": "Some of these results are doubtful; see the notes after them.", "substrate": {"formula": "InSe", "space_group": "P-6m2", "lattice_lengths_A": [4.026, 4.026, 16.891], "face": "(0001)", "cells_in_the_ending": 1, "outer_planes_before_relaxing": "Se, In at 1.3 Å", "on_the_relaxed_bare_face": "each element's outermost atom lies at a depth of 0.0 Å for Se and 1.3 Å for In", "hse06_gap_eV": 1.1, "r2scan_rvv10_gap_without_spin_orbit_coupling_eV": 0.79, "spin_orbit_coupling_included": true, "bare_ionisation_energy_eV": 5.66, "bare_electron_affinity_eV": 4.56}, "film": {"formula": "Zr5Si3", "space_group": "P6_3/mcm", "lattice_lengths_A": [7.985, 7.985, 5.552], "face": "(0001)", "cells_in_the_ending": 1, "outer_planes_before_relaxing": "Zr₂, Zr₃Si₃ at 1.4 Å, Zr₂ at 2.8 Å", "on_the_relaxed_bare_face": "each element's outermost atom lies at a depth of 0.0 Å for Zr and 1.2 Å for Si", "note": "The lattice lengths are the unstrained crystal's, and the bare levels the strained film's.", "bare_work_function_eV": 2.92}, "fit": "1 cell of Zr₅Si₃(0001) on 4 of InSe(0001), with [2-1-10] along [11-20], in 56.1 Å² and 104 atoms; the film is strained by +0.8% and +0.8% in the plane and −0.4% along its normal", "values": {"electron_barrier_eV": 0.51, "hole_barrier_eV": 0.6, "work_of_separation_J_per_m2": 2.02, "shortest_distance_across_A": 2.61, "interface_dipole_eV": -2.14}, "standard_errors": {}, "definitions": {"electron_barrier_eV": "The substrate's conduction edge less the Fermi level.", "hole_barrier_eV": "The Fermi level less the substrate's valence edge.", "work_of_separation_J_per_m2": "The energy to part the interface into two relaxed slabs, with the film still strained.", "shortest_distance_across_A": "The shortest distance between an atom of the substrate and one of the film.", "interface_dipole_eV": "How far joining raises the film's levels against the substrate's, from where a common vacuum level puts them."}, "search": ["the learned potential PET-MAD, with D3's dispersion, relaxed 32 placings of 3 pairs of endings, and has a work of separation of 2.16 J/m² for this one", "InSe ends, before relaxing and in one cell of its face, in Se, In at 1.3 Å", "Zr₅Si₃ ends, before relaxing and in one cell of its face, in Zr₂, Zr₃Si₃ at 1.4 Å, Zr₂ at 2.8 Å"], "other_endings": ["in the same DFT with Zr₅Si₃ ending in Zr, Zr₃Si₃ at 1.4 Å, Zr₂ at 2.8 Å (the cut goes through a plane of Zr₂, and leaves it partly filled, with Zr), which ranks 0.53 J/m² behind: electron barrier 0.59 eV, hole barrier 0.52 eV, dipole −2.04 eV and work of separation 1.53 J/m², with a bare work function of 3.10 eV for Zr₅Si₃ and Zr–Se nearest across (its joined cell's furthest atom, of Se, moved 2.06 Å; less sure, for a rearranged joined cell)", "in the same DFT with Zr₅Si₃ ending in Zr₃Si₃, Zr₂ at 1.4 Å, Zr₃Si₃ at 2.8 Å, which ranks 1.21 J/m² behind: electron barrier 0.54 eV, hole barrier 0.57 eV, dipole −1.03 eV and work of separation 0.80 J/m², with a bare work function of 4.06 eV for Zr₅Si₃ and Zr–Se nearest across (its joined cell's furthest atom, of Se, moved 1.88 Å; less sure, for a rearranged joined cell and the start of a reaction or of mixing)"], "bonding": "shortest distance across 2.61 Å (Zr–Se, the film's atom first); contacts within 1.17 times their covalent radii and 0.7 Å of both atoms' shortest: Zr–Se 21.4 per nm² at 2.61–3.02 Å, Zr–In 1.8 per nm² at 3.03 Å", "structure": {"cell_A": [[8.052, 0.0, 0.0], [-4.026, 6.973, 0.0], [0.0, 0.0, 60.48]], "symbols": "Se In In Se Se In In Se Se In In Se Se In In Se Se In In Se Se In In Se Se In In Se Se In In Se Se In In Se Se In In Se Se In In Se Se In In Se Se In In Se Se In In Se Se In In Se Se In In Se Zr Zr Zr Si Si Si Zr Zr Zr Zr Zr Si Si Si Zr Zr Zr Zr Zr Si Si Si Zr Zr Zr Zr Zr Si Si Si Zr Zr Zr Zr Zr Si Si Si Zr Zr", "substrate_atoms": 64, "positions_from_the_learned_potential_A": [[0.0, 0.01, 7.9], [0.0, 2.33, 9.18], [0.0, 2.32, 11.97], [0.0, 0.0, 13.23], [2.01, 1.16, 16.35], [0.0, 0.0, 17.62], [0.0, 0.0, 20.41], [2.01, 1.16, 21.68], [0.0, 0.0, 24.8], [0.0, 2.32, 26.07], [0.0, 2.32, 28.86], [0.0, 0.0, 30.12], [2.01, 1.16, 33.25], [8.02, 0.01, 34.49], [-3.3, 6.65, 37.11], [-1.4, 6.92, 40.06], [-2.01, 3.49, 7.9], [-2.01, 5.82, 9.18], [-2.01, 5.81, 11.97], [-2.01, 3.49, 13.23], [0.0, 4.65, 16.35], [-2.01, 3.49, 17.62], [-2.01, 3.49, 20.41], [0.0, 4.65, 21.68], [-2.01, 3.49, 24.8], [-2.01, 5.81, 26.07], [-2.01, 5.81, 28.86], [-2.01, 3.49, 30.12], [0.0, 4.65, 33.25], [6.04, 3.47, 34.54], [-2.17, 3.93, 37.35], [0.38, 4.3, 38.98], [4.03, 0.01, 7.9], [4.03, 2.33, 9.18], [4.03, 2.32, 11.97], [4.03, -0.0, 13.23], [6.04, 1.16, 16.35], [4.03, -0.0, 17.62], [4.03, -0.0, 20.41], [6.04, 1.16, 21.68], [4.03, -0.0, 24.8], [4.03, 2.32, 26.07], [4.03, 2.32, 28.86], [4.03, -0.0, 30.12], [6.04, 1.16, 33.25], [4.03, 0.01, 34.52], [-0.33, 6.68, 37.41], [7.17, 0.08, 39.15], [2.02, 3.49, 7.9], [2.02, 5.82, 9.18], [2.01, 5.81, 11.97], [2.01, 3.49, 13.23], [4.03, 4.65, 16.35], [2.01, 3.49, 17.62], [2.01, 3.49, 20.41], [4.03, 4.65, 21.68], [2.01, 3.49, 24.8], [2.01, 5.81, 26.07], [2.01, 5.81, 28.86], [2.01, 3.49, 30.12], [4.03, 4.65, 33.25], [2.04, 3.52, 34.52], [1.65, 2.44, 37.13], [4.0, 2.49, 38.9], [0.62, 0.03, 52.56], [3.66, 1.79, 52.56], [-0.37, 5.25, 52.56], [5.73, 0.03, 52.57], [5.13, 4.34, 52.58], [1.1, 2.7, 52.58], [2.64, 4.68, 51.47], [6.67, 2.36, 51.47], [4.69, 0.03, 49.88], [-2.41, 5.23, 49.88], [1.62, 1.8, 49.89], [7.56, 0.03, 49.95], [4.22, 2.75, 49.96], [0.19, 4.28, 49.95], [6.67, 2.35, 48.56], [2.65, 4.68, 48.56], [0.6, 0.03, 47.16], [3.67, 1.8, 47.16], [-0.36, 5.23, 47.16], [5.78, 0.03, 47.16], [5.11, 4.29, 47.16], [1.08, 2.74, 47.16], [2.65, 4.68, 45.78], [6.67, 2.35, 45.78], [4.68, 0.03, 44.43], [-2.4, 5.23, 44.39], [1.62, 1.8, 44.4], [7.55, 0.04, 44.39], [4.22, 2.75, 44.38], [0.19, 4.28, 44.4], [6.68, 2.37, 42.94], [2.65, 4.68, 42.98], [0.55, 0.05, 41.64], [3.67, 1.8, 41.63], [-0.3, 5.21, 41.67], [5.78, 0.04, 41.8], [5.1, 4.29, 41.73], [1.09, 2.74, 41.73], [2.8, 4.6, 40.1], [6.57, 2.55, 39.99]], "relaxed_positions_A": [[0.0, 0.01, 7.9], [0.0, 2.33, 9.18], [0.0, 2.32, 11.97], [0.0, 0.0, 13.23], [2.01, 1.16, 16.35], [0.0, 0.0, 17.62], [0.0, 0.0, 20.41], [2.01, 1.16, 21.68], [0.0, 0.0, 24.8], [0.0, 2.32, 26.07], [0.0, 2.32, 28.86], [0.0, 0.0, 30.12], [2.01, 1.16, 33.25], [8.01, -0.0, 34.52], [-3.26, 6.6, 37.14], [-1.38, 6.93, 40.02], [-2.01, 3.49, 7.9], [-2.01, 5.82, 9.18], [-2.01, 5.81, 11.97], [-2.01, 3.49, 13.23], [0.0, 4.65, 16.35], [-2.01, 3.49, 17.62], [-2.01, 3.49, 20.41], [0.0, 4.65, 21.68], [-2.01, 3.49, 24.8], [-2.01, 5.81, 26.07], [-2.01, 5.81, 28.86], [-2.01, 3.49, 30.12], [0.0, 4.65, 33.25], [6.03, 3.47, 34.53], [-2.1, 3.84, 37.31], [0.44, 4.3, 38.96], [4.03, 0.01, 7.9], [4.03, 2.33, 9.18], [4.03, 2.32, 11.97], [4.03, 0.0, 13.23], [6.04, 1.16, 16.35], [4.03, 0.0, 17.62], [4.03, 0.0, 20.41], [6.04, 1.16, 21.68], [4.03, 0.0, 24.8], [4.03, 2.32, 26.07], [4.03, 2.32, 28.86], [4.03, 0.0, 30.12], [6.04, 1.16, 33.25], [4.04, 0.01, 34.5], [-0.27, 6.62, 37.41], [7.16, 0.13, 39.15], [2.02, 3.49, 7.9], [2.02, 5.82, 9.18], [2.01, 5.81, 11.97], [2.01, 3.49, 13.23], [4.03, 4.65, 16.35], [2.01, 3.49, 17.62], [2.01, 3.49, 20.41], [4.03, 4.65, 21.68], [2.01, 3.49, 24.8], [2.01, 5.81, 26.07], [2.01, 5.81, 28.86], [2.01, 3.49, 30.12], [4.03, 4.65, 33.25], [2.04, 3.53, 34.53], [1.72, 2.4, 37.13], [3.95, 2.59, 38.91], [0.61, 0.06, 52.59], [3.65, 1.82, 52.59], [-0.38, 5.28, 52.59], [5.72, 0.06, 52.61], [5.12, 4.36, 52.61], [1.1, 2.73, 52.61], [2.63, 4.71, 51.51], [6.66, 2.38, 51.5], [4.68, 0.06, 49.92], [-2.41, 5.26, 49.92], [1.61, 1.83, 49.92], [7.55, 0.06, 49.99], [4.21, 2.78, 49.99], [0.18, 4.31, 49.99], [6.66, 2.38, 48.59], [2.64, 4.71, 48.59], [0.59, 0.06, 47.19], [3.66, 1.83, 47.19], [-0.37, 5.26, 47.19], [5.77, 0.06, 47.19], [5.1, 4.32, 47.19], [1.07, 2.77, 47.19], [2.64, 4.71, 45.81], [6.66, 2.38, 45.81], [4.66, 0.06, 44.47], [-2.4, 5.29, 44.42], [1.61, 1.83, 44.44], [7.55, 0.07, 44.4], [4.22, 2.8, 44.38], [0.17, 4.32, 44.43], [6.68, 2.39, 42.96], [2.62, 4.72, 43.02], [0.58, 0.09, 41.65], [3.65, 1.81, 41.65], [-0.31, 5.26, 41.72], [5.78, 0.07, 41.82], [5.08, 4.31, 41.79], [1.07, 2.78, 41.73], [2.82, 4.65, 40.17], [6.54, 2.63, 40.02]], "largest_force_eV_per_A": 0.017}, "notes_on_the_results": {"warnings": ["The joined cell has rearranged, moving an atom of Se in InSe by 2.1 Å, and another search could end elsewhere.", "The crystals have begun to react or mix, and the values include that. These atoms have lost at least half of their shortest bonds to their own crystal, and are bonded to the other: 2 Se of InSe (from In to Zr)."]}, "run_times": ["structure search with the learned potential PET-MAD and D3 (104 atoms): 316 s on 16 vCPUs (AMD EPYC).", "r²SCAN+rVV10 potentials and edges of a bulk crystal in our DFT code (8 atoms): 7 s on 16 vCPUs (AMD EPYC).", "HSE06 band edges of a bulk crystal in our DFT code (8 atoms): 10 s on 16 vCPUs (AMD EPYC).", "r²SCAN+rVV10 relaxation of a slab in our DFT code, 7 runs (40 to 104 atoms): 30 to 363 s each on 16 vCPUs (AMD EPYC, Intel Xeon).", "r²SCAN+rVV10 single point of a slab in our DFT code, 3 runs (104 atoms): 247 to 549 s each on 60 vCPUs (AMD EPYC, Intel Xeon).", "r²SCAN+rVV10 single point of a slab in our DFT code, 4 runs (40 to 64 atoms): 47 to 265 s each on 16 vCPUs (AMD EPYC, Intel Xeon)."]}